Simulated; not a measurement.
{"material": "Fd-3m ZrMo₂(100) on P6₃mc ZnO(11-20)", "family": "metals on semiconductors and insulators", "design": {"substrate": "ZnO", "film": "ZrMo2", "fit": 1}, "method": "One abrupt interface between two stoichiometric slabs in vacuum, at 0 K, with the film strained to the substrate. Indices are on the axes of each space group's standard setting. Each crystal was relaxed beforehand in r²SCAN+rVV10 in VASP. The learned potential PET-MAD ranked its faces and endings, and with D3 chose the arrangement, and but for magnetic metals and some other magnets set the film's thinning and inner displacements and each slab's far face, which DFT holds as they are. r²SCAN+rVV10 in our DFT code (PAW, 480 eV, dipole correction) relaxed up to 6 Å on each side of the interface, and the same atoms of each slab alone, for up to three pairs of endings. The values are those of the pair with the highest work of separation less the cost of its two cuts, which is the potential's less what the bare slabs gain in DFT. Band edges are those of the unstrained bulk crystals in HSE06, plus any spin–orbit shift from r²SCAN in VASP, lined up by the atoms' potentials in each slab's middle, and followed to the interface along any field there.", "check_against_measurements": {"summary": "The barriers were compared with published measurements on 249 pairs, whatever face was measured and with a pair's two barriers related by its measured gap, and were 0.45 eV off for electrons and 0.53 for holes (root mean square), with the largest misses on wide gaps. Their differences between two substrates under one metal beat predicting none, though for electrons only narrowly without the gaps of over 5 eV, but those between two metals on one substrate didn't: they were 0.44 eV off against 0.38, though 70% of those measured at 0.2 eV or more had the right sign. The works were compared with those of 62 pairs, mostly from liquid drops on ceramics or glass and then raised by 28% (the median by which the solid metals' calculated surface energies exceed their liquids' measured surface tensions), and were 0.76 J/m² too high on average, most of all on nitrides, SiC and diamond, and their differences were worse than predicting none (1.04 against 0.54 J/m²). The dipole is unchecked. Where two metals' barriers were calculated to differ by 0.65 eV or more, the measured difference was typically a third of that, so a ranking of metals is the calculation's, and may not hold in real contacts. The 25 electron barriers that were calculated at 0.6 eV or less, with 1.5 eV or more for holes, were 0.5 eV too low on average. About a fifth of the library was added after this comparison: most of its magnets, ordered alloys and semimetals, every crystal of over 24 atoms, and those with Pr, Nd or a noble gas. Eleven electron barriers with those metals, seven of them Cr's, were then 0.77 eV off, or 0.43 without Cr on BN, which was 2.2 eV too low. Three more were stopped unfinished.", "properties": {"electron barrier": {"bar": "missed, with an error in a change of substrate of 0.63 eV, against a bar of 0.40 and 1.31 for predicting no change", "least_change_taken_as_resolved": "0.65 eV"}, "hole barrier": {"bar": "missed, with an error in a change of substrate of 0.80 eV, against a bar of 0.40 and 1.71 for predicting no change", "least_change_taken_as_resolved": "0.8 eV"}}, "failed": {"a barrier's change between two metals on one substrate": "an error of 0.44 eV, against a bar of 0.40 and 0.38 for predicting no change", "work of separation": "an error in a change of 1.04 J/m², against a bar of 0.45 and 0.54 for predicting no change"}}, "known_limit": "Against measurements of liquid metals on crystals with a gap, this method's works of separation did worse than predicting no change. They are those of ideal, clean faces, and can be many times the measured ones, above all on diamond, SiC and nitrides.", "warnings": ["Nothing tests how far the two crystals would react in time, or whether this interface could be grown. Other faces, endings or oxygen contents can give very different values."], "caution": "Some of these results are doubtful; see the notes after them.", "substrate": {"formula": "ZnO", "space_group": "P6_3mc", "lattice_lengths_A": [3.232, 3.232, 5.202], "face": "(11-20)", "cells_in_the_ending": 1, "outer_planes_before_relaxing": "Zn₂O₂, Zn₂O₂ at 1.6 Å", "on_the_relaxed_bare_face": "each element's outermost atom lies at a depth of 0.0 Å for O and 0.2 Å for Zn", "hse06_gap_eV": 2.52, "r2scan_rvv10_gap_without_spin_orbit_coupling_eV": 1.19, "spin_orbit_coupling_included": true, "bare_ionisation_energy_eV": 7.15, "bare_electron_affinity_eV": 4.62}, "film": {"formula": "ZrMo2", "space_group": "Fd-3m", "lattice_lengths_A": [7.587, 7.587, 7.587], "face": "(100)", "cells_in_the_ending": 1, "outer_planes_before_relaxing": "Zr, Mo₂ at 0.9 Å, Zr at 1.9 Å, Mo₂ at 2.8 Å", "on_the_relaxed_bare_face": "each element's outermost atom lies at a depth of 0.0 Å for Zr and 0.8 Å for Mo", "note": "The lattice lengths are the unstrained crystal's, and the bare levels the strained film's.", "bare_work_function_eV": 3.51}, "fit": "1 cell of ZrMo₂(100) on 1 of ZnO(11-20), with [01-1] along [0001], in 29.1 Å² and 77 atoms; the film is strained by +4.3% and −3.0% in the plane and −0.5% along its normal", "values": {"electron_barrier_eV": -0.02, "hole_barrier_eV": 2.54, "work_of_separation_J_per_m2": 3.11, "shortest_distance_across_A": 2.03, "interface_dipole_eV": -1.1}, "standard_errors": {"electron_barrier_eV": 0.2, "hole_barrier_eV": 0.2, "interface_dipole_eV": 0.2}, "definitions": {"electron_barrier_eV": "The substrate's conduction edge less the Fermi level.", "hole_barrier_eV": "The Fermi level less the substrate's valence edge.", "work_of_separation_J_per_m2": "The energy to part the interface into two relaxed slabs, with the film still strained.", "shortest_distance_across_A": "The shortest distance between an atom of the substrate and one of the film.", "interface_dipole_eV": "How far joining raises the film's levels against the substrate's, from where a common vacuum level puts them.", "standard_errors": "Rough allowances for tied endings, a field in a slab, charge in r²SCAN's bands or a semimetal's gap on the k-mesh. They aren't statistical, and leave out the method's own error."}, "search": ["the learned potential PET-MAD, with D3's dispersion, relaxed 32 placings of 2 pairs of endings, and has a work of separation of 3.06 J/m² for this one", "ZnO ends, before relaxing and in one cell of its face, in Zn₂O₂, Zn₂O₂ at 1.6 Å", "ZrMo₂ ends, before relaxing and in one cell of its face, in Zr, Mo₂ at 0.9 Å, Zr at 1.9 Å, Mo₂ at 2.8 Å"], "other_endings": ["in the same DFT with ZrMo₂ ending in Mo₂, Zr at 0.9 Å, Mo₂ at 1.9 Å, Zr at 2.8 Å, which ranks 0.33 J/m² behind: electron barrier −0.09 eV, hole barrier 2.62 eV, dipole −0.63 eV and work of separation 2.77 J/m², with a bare work function of 3.90 eV for ZrMo₂ and Mo–O nearest across (its joined cell's furthest atom, of Mo, moved 0.52 Å; less sure, for charge in r²SCAN's own bands and a negative barrier)"], "bonding": "shortest distance across 2.03 Å (Mo–O, the film's atom first); contacts within 1.17 times their covalent radii and 0.7 Å of both atoms' shortest: Mo–O 3.4 per nm² at 2.03 Å, Zr–O 3.4 per nm² at 2.03 Å, Mo–Zn 3.4 per nm² at 2.64 Å, Zr–Zn 3.4 per nm² at 3.07 Å", "structure": {"cell_A": [[5.202, 0.0, 0.0], [0.0, 5.598, 0.0], [0.0, 0.0, 48.0]], "symbols": "Zn Zn O O Zn Zn O O Zn Zn O O Zn Zn O O Zn Zn O O Zn Zn O O Zn Zn O O Zn Zn O O Zn Zn O O Zn Zn O O Zn Zn O O Zn Zn O O Zn Zn O O Zn Zn O O Mo Mo Zr Mo Mo Zr Mo Mo Zr Mo Mo Zr Mo Mo Zr Mo Mo Zr Mo Mo Zr", "substrate_atoms": 56, "positions_from_the_learned_potential_A": [[5.06, 0.71, 7.07], [2.47, 4.9, 7.07], [3.24, 0.98, 6.82], [0.64, 4.63, 6.83], [5.2, 3.69, 8.39], [2.6, 1.91, 8.39], [3.23, 3.76, 8.44], [0.63, 1.84, 8.44], [5.19, 0.92, 10.07], [2.59, 4.68, 10.08], [3.22, 0.95, 10.04], [0.62, 4.65, 10.04], [0.0, 3.73, 11.66], [2.6, 1.87, 11.66], [3.23, 3.73, 11.66], [0.63, 1.87, 11.66], [0.0, 0.93, 13.28], [2.6, 4.66, 13.28], [3.23, 0.93, 13.28], [0.63, 4.66, 13.28], [0.0, 3.73, 14.9], [2.6, 1.87, 14.9], [3.23, 3.73, 14.9], [0.63, 1.87, 14.9], [0.0, 0.93, 16.51], [2.6, 4.66, 16.51], [3.23, 0.93, 16.51], [0.63, 4.66, 16.51], [0.0, 3.73, 18.13], [2.6, 1.87, 18.13], [3.23, 3.73, 18.13], [0.63, 1.87, 18.13], [0.0, 0.93, 19.74], [2.6, 4.66, 19.74], [3.23, 0.93, 19.74], [0.63, 4.66, 19.74], [0.0, 3.73, 21.36], [2.6, 1.87, 21.36], [3.23, 3.73, 21.36], [0.63, 1.87, 21.36], [5.18, 0.91, 22.92], [2.6, 4.65, 22.97], [3.2, 0.93, 23.01], [0.62, 4.66, 22.97], [5.18, 3.7, 24.54], [2.58, 1.87, 24.62], [3.21, 3.74, 24.63], [0.61, 1.86, 24.52], [5.13, 0.89, 26.03], [2.6, 4.67, 26.23], [3.19, 0.95, 26.29], [0.63, 4.67, 26.14], [0.1, 3.86, 27.8], [2.61, 1.75, 28.03], [3.26, 3.68, 27.82], [0.65, 1.89, 27.57], [3.75, 1.1, 41.18], [1.39, 1.09, 41.01], [2.5, 3.89, 40.37], [5.07, 2.5, 39.45], [5.07, 5.28, 39.45], [2.5, 1.09, 38.48], [1.18, 3.89, 37.59], [3.78, 3.89, 37.59], [5.08, 1.09, 36.63], [2.47, 5.29, 35.69], [2.47, 2.49, 35.69], [5.07, 3.89, 34.76], [3.79, 1.09, 33.79], [1.18, 1.09, 33.84], [2.47, 3.89, 32.89], [5.04, 2.49, 31.95], [5.04, 5.27, 31.95], [2.49, 1.09, 31.05], [1.1, 3.93, 30.29], [3.52, 3.88, 29.86], [5.15, 1.08, 29.29]], "relaxed_positions_A": [[5.06, 0.71, 7.07], [2.47, 4.9, 7.07], [3.24, 0.98, 6.82], [0.64, 4.63, 6.83], [5.2, 3.69, 8.39], [2.6, 1.91, 8.39], [3.23, 3.76, 8.44], [0.63, 1.84, 8.44], [5.19, 0.92, 10.07], [2.59, 4.68, 10.08], [3.22, 0.95, 10.04], [0.62, 4.65, 10.04], [0.0, 3.73, 11.66], [2.6, 1.87, 11.66], [3.23, 3.73, 11.66], [0.63, 1.87, 11.66], [0.0, 0.93, 13.28], [2.6, 4.66, 13.28], [3.23, 0.93, 13.28], [0.63, 4.66, 13.28], [0.0, 3.73, 14.9], [2.6, 1.87, 14.9], [3.23, 3.73, 14.9], [0.63, 1.87, 14.9], [0.0, 0.93, 16.51], [2.6, 4.66, 16.51], [3.23, 0.93, 16.51], [0.63, 4.66, 16.51], [0.0, 3.73, 18.13], [2.6, 1.87, 18.13], [3.23, 3.73, 18.13], [0.63, 1.87, 18.13], [0.0, 0.93, 19.74], [2.6, 4.66, 19.74], [3.23, 0.93, 19.74], [0.63, 4.66, 19.74], [0.0, 3.73, 21.36], [2.6, 1.87, 21.36], [3.23, 3.73, 21.36], [0.63, 1.87, 21.36], [5.19, 0.91, 22.93], [2.6, 4.66, 22.99], [3.22, 0.93, 23.0], [0.63, 4.66, 22.96], [5.2, 3.71, 24.55], [2.6, 1.86, 24.64], [3.23, 3.73, 24.61], [0.64, 1.86, 24.52], [5.17, 0.91, 26.06], [2.64, 4.65, 26.25], [3.21, 0.93, 26.29], [0.67, 4.68, 26.11], [0.18, 3.93, 27.83], [2.62, 1.71, 28.06], [3.35, 3.66, 27.8], [0.67, 1.91, 27.59], [3.68, 1.12, 41.19], [1.32, 1.11, 41.03], [2.43, 3.91, 40.38], [5.0, 2.52, 39.47], [5.0, 5.3, 39.47], [2.43, 1.11, 38.49], [1.11, 3.91, 37.61], [3.71, 3.91, 37.61], [5.01, 1.11, 36.65], [2.4, 5.31, 35.71], [2.4, 2.51, 35.71], [5.0, 3.91, 34.77], [3.72, 1.11, 33.83], [1.1, 1.12, 33.85], [2.41, 3.91, 32.9], [4.97, 2.51, 31.93], [4.98, 5.3, 31.95], [2.46, 1.13, 31.07], [1.11, 4.0, 30.29], [3.45, 3.86, 29.82], [5.15, 1.09, 29.3]], "largest_force_eV_per_A": 0.056}, "notes_on_the_results": {"warnings": ["The Fermi level has reached r²SCAN's own conduction band, whose carriers hold it back, so the barriers are less sure. The edges are read just behind the relaxed atoms.", "A negative barrier's size isn't reliable, since the edges were corrected after the charge had settled, and the k-mesh misses the band's extremum. It means that there is little or no barrier, and that the other is about the gap."]}, "run_times": ["structure search with the learned potential PET-MAD and D3 (77 atoms): 207 s on 16 vCPUs (AMD EPYC).", "r²SCAN+rVV10 potentials and edges of a bulk crystal in our DFT code (4 atoms): 4 s on 16 vCPUs (AMD EPYC).", "HSE06 band edges of a bulk crystal in our DFT code (4 atoms): 13 s on 16 vCPUs (Intel Xeon).", "r²SCAN+rVV10 relaxation of a slab in our DFT code, 5 runs (21 to 77 atoms): 55 to 325 s each on 16 vCPUs (Intel Xeon).", "r²SCAN+rVV10 single point of a slab in our DFT code, 5 runs (21 to 77 atoms): 17 to 176 s each on 16 vCPUs (AMD EPYC, Intel Xeon)."]}